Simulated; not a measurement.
{"material": "P-6m2 WN(10-10) on P-3m1 Ac₂O₃(0001)", "family": "metals on semiconductors and insulators", "design": {"substrate": "Ac2O3", "film": "WN", "fit": 1}, "method": "One abrupt interface between two stoichiometric slabs in vacuum, at 0 K, with the film strained to the substrate. Indices are on the axes of each space group's standard setting. Each crystal was relaxed beforehand in r²SCAN+rVV10 in VASP. The learned potential PET-MAD ranked its faces and endings, and with D3 chose the arrangement, and but for magnetic metals and some other magnets set the film's thinning and inner displacements and each slab's far face, which DFT holds as they are. r²SCAN+rVV10 in our DFT code (PAW, 480 eV, dipole correction) relaxed up to 6 Å on each side of the interface, and the same atoms of each slab alone, for up to three pairs of endings. The values are those of the pair with the highest work of separation less the cost of its two cuts, which is the potential's less what the bare slabs gain in DFT. Band edges are those of the unstrained bulk crystals in HSE06, plus any spin–orbit shift from r²SCAN in VASP, lined up by the atoms' potentials in each slab's middle, and followed to the interface along any field there.", "check_against_measurements": {"summary": "The barriers were compared with published measurements on 249 pairs, whatever face was measured and with a pair's two barriers related by its measured gap, and were 0.45 eV off for electrons and 0.53 for holes (root mean square), with the largest misses on wide gaps. Their differences between two substrates under one metal beat predicting none, though for electrons only narrowly without the gaps of over 5 eV, but those between two metals on one substrate didn't: they were 0.44 eV off against 0.38, though 70% of those measured at 0.2 eV or more had the right sign. The works were compared with those of 62 pairs, mostly from liquid drops on ceramics or glass and then raised by 28% (the median by which the solid metals' calculated surface energies exceed their liquids' measured surface tensions), and were 0.76 J/m² too high on average, most of all on nitrides, SiC and diamond, and their differences were worse than predicting none (1.04 against 0.54 J/m²). The dipole is unchecked. Where two metals' barriers were calculated to differ by 0.65 eV or more, the measured difference was typically a third of that, so a ranking of metals is the calculation's, and may not hold in real contacts. The 25 electron barriers that were calculated at 0.6 eV or less, with 1.5 eV or more for holes, were 0.5 eV too low on average. About a fifth of the library was added after this comparison: most of its magnets, ordered alloys and semimetals, every crystal of over 24 atoms, and those with Pr, Nd or a noble gas. Eleven electron barriers with those metals, seven of them Cr's, were then 0.77 eV off, or 0.43 without Cr on BN, which was 2.2 eV too low. Three more were stopped unfinished.", "properties": {"electron barrier": {"bar": "missed, with an error in a change of substrate of 0.63 eV, against a bar of 0.40 and 1.31 for predicting no change", "least_change_taken_as_resolved": "0.65 eV"}, "hole barrier": {"bar": "missed, with an error in a change of substrate of 0.80 eV, against a bar of 0.40 and 1.71 for predicting no change", "least_change_taken_as_resolved": "0.8 eV"}}, "failed": {"a barrier's change between two metals on one substrate": "an error of 0.44 eV, against a bar of 0.40 and 0.38 for predicting no change", "work of separation": "an error in a change of 1.04 J/m², against a bar of 0.45 and 0.54 for predicting no change"}}, "known_limit": "Against measurements of liquid metals on crystals with a gap, this method's works of separation did worse than predicting no change. They are those of ideal, clean faces, and can be many times the measured ones, above all on diamond, SiC and nitrides.", "warnings": ["Nothing tests how far the two crystals would react in time, or whether this interface could be grown. Other faces, endings or oxygen contents can give very different values."], "substrate": {"formula": "Ac2O3", "space_group": "P-3m1", "lattice_lengths_A": [4.085, 4.085, 6.266], "face": "(0001)", "cells_in_the_ending": 1, "outer_planes_before_relaxing": "O, Ac at 0.7 Å, O at 2.2 Å", "on_the_relaxed_bare_face": "each element's outermost atom lies at a depth of 0.0 Å for O and 0.6 Å for Ac", "hse06_gap_eV": 4.88, "r2scan_rvv10_gap_without_spin_orbit_coupling_eV": 4.04, "spin_orbit_coupling_included": true, "bare_ionisation_energy_eV": 5.78, "bare_electron_affinity_eV": 0.9}, "film": {"formula": "WN", "space_group": "P-6m2", "lattice_lengths_A": [2.845, 2.845, 2.888], "face": "(10-10)", "cells_in_the_ending": 1, "outer_planes_before_relaxing": "N, W at 0.8 Å, N at 2.5 Å", "on_the_relaxed_bare_face": "each element's outermost atom lies at a depth of 0.0 Å for N and 0.7 Å for W", "note": "The lattice lengths are the unstrained crystal's, and the bare levels the strained film's.", "bare_work_function_eV": 5.1}, "fit": "5 cells of WN(10-10) on 3 of Ac₂O₃(0001), with [1-21-3] along [11-20], in 43.3 Å² and 95 atoms; the film is strained by +4.9% and +0.6% in the plane and −1.7% along its normal", "values": {"electron_barrier_eV": 2.98, "hole_barrier_eV": 1.9, "work_of_separation_J_per_m2": 1.28, "shortest_distance_across_A": 1.86, "interface_dipole_eV": 1.22}, "standard_errors": {}, "definitions": {"electron_barrier_eV": "The substrate's conduction edge less the Fermi level.", "hole_barrier_eV": "The Fermi level less the substrate's valence edge.", "work_of_separation_J_per_m2": "The energy to part the interface into two relaxed slabs, with the film still strained.", "shortest_distance_across_A": "The shortest distance between an atom of the substrate and one of the film.", "interface_dipole_eV": "How far joining raises the film's levels against the substrate's, from where a common vacuum level puts them."}, "search": ["the learned potential PET-MAD, with D3's dispersion, relaxed 32 placings, and has a work of separation of 1.97 J/m² for this one", "Ac₂O₃ ends, before relaxing and in one cell of its face, in O, Ac at 0.7 Å, O at 2.2 Å", "WN ends, before relaxing and in one cell of its face, in N, W at 0.8 Å, N at 2.5 Å"], "other_endings": [], "bonding": "shortest distance across 1.86 Å (W–O, the film's atom first); contacts within 1.17 times their covalent radii and 0.7 Å of both atoms' shortest: W–O 2.3 per nm² at 1.86 Å, N–Ac 6.9 per nm² at 2.92–3.10 Å, W–Ac 4.6 per nm² at 3.51–3.68 Å", "structure": {"cell_A": [[4.085, 0.0, 0.0], [-2.042, 10.613, 0.0], [0.0, 0.0, 43.2]], "symbols": "O Ac O Ac O O Ac O Ac O O Ac O Ac O O Ac O Ac O O Ac O Ac O O Ac O Ac O O Ac O Ac O O Ac O Ac O O Ac O Ac O W N W N W N W N W N W N W N W N W N W N W N W N W N W N W N W N W N W N W N W N W N W N W N W N W N", "substrate_atoms": 45, "positions_from_the_learned_potential_A": [[-0.01, 2.36, 7.23], [2.03, 1.18, 7.74], [4.08, 0.0, 9.3], [-0.0, 2.36, 10.73], [2.04, 1.18, 11.44], [-0.0, 2.36, 13.21], [2.04, 1.18, 13.91], [0.0, 0.0, 15.44], [-0.0, 2.36, 16.97], [2.04, 1.18, 17.66], [-0.0, 2.41, 19.39], [2.04, 1.1, 20.19], [-0.0, 0.03, 21.24], [0.01, 2.48, 23.17], [2.05, 1.27, 22.87], [2.03, 5.9, 7.23], [-0.01, 4.72, 7.74], [2.03, 3.54, 9.3], [2.04, 5.89, 10.73], [0.0, 4.72, 11.44], [2.04, 5.9, 13.21], [-0.0, 4.72, 13.91], [2.04, 3.54, 15.44], [2.04, 5.9, 16.97], [-0.0, 4.72, 17.66], [2.04, 5.91, 19.33], [-0.01, 4.76, 20.12], [2.03, 3.91, 21.74], [2.04, 5.98, 23.2], [-0.0, 4.74, 24.13], [-0.01, 9.44, 7.23], [2.03, 8.26, 7.74], [-0.01, 7.08, 9.3], [-0.0, 9.43, 10.73], [2.04, 8.25, 11.44], [-0.0, 9.43, 13.21], [2.04, 8.25, 13.91], [-0.0, 7.08, 15.44], [-0.0, 9.43, 16.97], [2.04, 8.25, 17.66], [0.0, 9.35, 19.4], [2.04, 8.28, 20.24], [0.01, 6.7, 21.66], [0.01, 9.55, 23.35], [2.06, 8.38, 22.84], [0.01, 0.51, 35.97], [2.06, 0.51, 35.31], [1.04, 1.57, 33.68], [3.08, 1.57, 32.84], [0.01, 0.51, 31.24], [2.05, 0.51, 30.43], [1.03, 1.59, 28.82], [3.05, 1.59, 28.06], [0.01, 0.47, 26.43], [2.06, 0.42, 25.72], [0.01, 4.76, 35.97], [2.06, 4.75, 35.31], [1.04, 5.82, 33.68], [-1.01, 5.82, 32.84], [0.01, 4.75, 31.24], [2.05, 4.75, 30.43], [1.06, 5.81, 28.8], [-0.98, 5.79, 28.03], [0.02, 4.78, 26.12], [2.06, 4.78, 25.72], [2.05, 2.63, 35.97], [0.01, 2.63, 35.31], [3.08, 3.69, 33.68], [1.03, 3.69, 32.84], [2.05, 2.63, 31.24], [0.01, 2.63, 30.43], [3.05, 3.68, 28.78], [1.01, 3.71, 28.01], [2.05, 2.63, 26.42], [0.0, 2.48, 25.71], [0.01, 9.0, 35.97], [2.06, 9.0, 35.31], [1.04, 10.06, 33.68], [-1.01, 10.06, 32.84], [0.01, 9.0, 31.24], [2.05, 9.0, 30.43], [1.03, 10.06, 28.85], [-1.02, 10.07, 28.1], [0.01, 8.99, 26.51], [2.06, 9.03, 25.74], [2.05, 6.88, 35.97], [0.01, 6.88, 35.31], [-1.01, 7.94, 33.68], [1.03, 7.94, 32.84], [2.05, 6.88, 31.24], [0.01, 6.87, 30.43], [-1.0, 7.92, 28.84], [1.06, 7.91, 28.1], [2.08, 6.89, 26.46], [0.03, 6.99, 25.68]], "relaxed_positions_A": [[-0.01, 2.36, 7.23], [2.03, 1.18, 7.74], [4.08, 0.0, 9.3], [-0.0, 2.36, 10.73], [2.04, 1.18, 11.44], [0.0, 2.36, 13.21], [2.04, 1.18, 13.91], [0.0, 0.0, 15.44], [0.0, 2.36, 16.97], [2.04, 1.18, 17.66], [0.0, 2.37, 19.5], [2.04, 1.14, 20.19], [-0.0, 0.17, 21.59], [0.0, 2.36, 23.11], [2.05, 1.28, 23.43], [2.03, 5.9, 7.23], [-0.01, 4.72, 7.74], [2.03, 3.54, 9.3], [2.04, 5.89, 10.73], [0.0, 4.72, 11.44], [2.04, 5.9, 13.21], [0.0, 4.72, 13.91], [2.04, 3.54, 15.44], [2.04, 5.9, 16.97], [0.0, 4.72, 17.66], [2.04, 5.95, 19.45], [0.0, 4.74, 20.13], [2.05, 3.82, 21.82], [2.05, 5.95, 23.22], [-0.0, 4.63, 24.28], [-0.01, 9.44, 7.23], [2.03, 8.26, 7.74], [-0.01, 7.08, 9.3], [-0.0, 9.43, 10.73], [2.04, 8.25, 11.44], [0.0, 9.43, 13.21], [2.04, 8.25, 13.91], [0.0, 7.08, 15.44], [0.0, 9.43, 16.97], [2.04, 8.25, 17.66], [0.0, 9.38, 19.56], [2.04, 8.26, 20.26], [0.01, 6.59, 21.86], [0.02, 9.54, 23.34], [2.06, 8.32, 22.99], [-0.03, 0.33, 36.32], [2.01, 0.33, 35.66], [0.99, 1.39, 34.04], [3.03, 1.39, 33.19], [-0.03, 0.33, 31.59], [2.01, 0.33, 30.79], [1.05, 1.43, 29.13], [3.12, 1.28, 28.38], [-0.02, 0.27, 26.73], [2.04, 0.11, 26.02], [-0.03, 4.58, 36.32], [2.01, 4.58, 35.66], [0.99, 5.64, 34.04], [-1.05, 5.64, 33.19], [-0.03, 4.58, 31.59], [2.01, 4.57, 30.79], [0.99, 5.66, 29.19], [-1.12, 5.73, 28.44], [-0.02, 4.58, 26.14], [2.03, 4.63, 26.03], [2.01, 2.46, 36.32], [-0.03, 2.45, 35.66], [3.03, 3.52, 34.04], [0.99, 3.51, 33.19], [2.01, 2.45, 31.59], [-0.03, 2.45, 30.79], [3.01, 3.47, 29.17], [1.03, 3.5, 28.43], [2.04, 2.52, 26.83], [-0.01, 2.38, 26.03], [-0.03, 8.82, 36.32], [2.01, 8.82, 35.66], [0.99, 9.88, 34.04], [-1.05, 9.88, 33.19], [-0.03, 8.82, 31.59], [2.01, 8.82, 30.79], [1.0, 9.88, 29.18], [-1.03, 9.86, 28.42], [-0.03, 8.8, 26.77], [2.0, 8.84, 26.05], [2.01, 6.7, 36.32], [-0.03, 6.7, 35.66], [-1.05, 7.76, 34.04], [0.99, 7.76, 33.19], [2.01, 6.7, 31.59], [-0.03, 6.7, 30.79], [-1.08, 7.74, 29.19], [0.95, 7.78, 28.44], [2.0, 6.68, 26.83], [-0.07, 6.79, 26.01]], "largest_force_eV_per_A": 0.059}, "run_times": ["structure search with the learned potential PET-MAD and D3 (95 atoms): 109 s on 16 vCPUs (Intel Xeon).", "r²SCAN+rVV10 potentials and edges of a bulk crystal in our DFT code (5 atoms): 3 s on 16 vCPUs (AMD EPYC).", "HSE06 band edges of a bulk crystal in our DFT code (5 atoms): 62 s on 16 vCPUs (AMD EPYC).", "r²SCAN+rVV10 relaxation of a slab in our DFT code, 4 runs (45 to 95 atoms): 292 to 4,055 s each on 16 vCPUs (Intel Xeon).", "r²SCAN+rVV10 single point of a slab in our DFT code, 2 runs (45 to 95 atoms): 309 to 1,722 s each on 16 vCPUs (Intel Xeon).", "r²SCAN+rVV10 relaxation of a slab in our DFT code (50 atoms): 76 s on 16 vCPUs (Intel Xeon).", "r²SCAN+rVV10 single point of a slab in our DFT code (50 atoms): 50 s on 16 vCPUs (Intel Xeon)."]}